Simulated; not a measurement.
{"formula": "Rb2AuF5", "space_group": "P4/mmm", "property": "effective masses", "method": {"name": "r²SCAN without spin–orbit coupling or phonons, as the bare bands' conductivity masses, averaged over each edge's carriers at 300 K", "program": "The DFT code and BoltzTraP2 26.3.1", "known_error": "We have no test on the edges of a gap that may lie between d levels, whose masses depend strongly on the functional."}, "notes": ["A carrier's mass is the harmonic mean over directions.", "The distance to the next band is the least at one k-point, among the states within 0.1 eV of the edge.", "Spin–orbit coupling on its heavy atoms can change the masses markedly.", "Values are capped at 50 mₑ. A heavier mass is only rough, and the interpolation's noise can make it far too light."], "caution": "Some of these results are doubtful; see the notes after them.", "structure": {"cell": {"a": 5.779, "c": 4.911}, "sites": [["Rb", "2e", 0, 0.5, 0.5], ["Au", "1a", 0, 0, 0], ["F", "1b", 0, 0, 0.5], ["F", "4j", 0.2394, 0.2394, 0]], "relaxed_in": "r²SCAN", "starting_structure": "a guess, made by putting other elements into a known structure and scaling its cell"}, "values": {"electron_mass_mₑ": 2.5, "electron_masses_by_direction_mₑ": {"in the ab plane": 1.7, "along c": "over 50"}, "electron_density_of_states_mass_mₑ": 5.1, "effective_density_of_conduction_states_at_300_K_per_cm3": 2.9e+20, "conduction_bottom_at": "A", "distance_to_the_next_conduction_band_eV": 4.3, "hole_mass_mₑ": 1.1, "hole_masses_by_direction_mₑ": {"in the ab plane": 34, "along c": 0.39}, "hole_density_of_states_mass_mₑ": 5.1, "effective_density_of_valence_states_at_300_K_per_cm3": 2.9e+20, "valence_top_at": "A", "distance_to_the_next_valence_band_eV": 2.05}, "ground_state": {"method": "r²SCAN", "program": "dft", "energy_above_hull_meV_per_atom": 86, "magnetic_order": "none"}, "notes_on_the_results": {"notes": ["Electrons, whose edge lies at A: 1.67 mₑ in the ab plane and 900 along c, with a harmonic mean of 2.51. Their density-of-states mass, with all bands and valleys, is 5.13 mₑ. At the edge's own wavevector, the next band lies 5.32 eV higher. Among the states within 0.1 eV of the edge, that vertical distance falls to about 4.30 eV.", "The gap of these bands, 0.65 eV, is well under HSE06's with spin–orbit coupling, 2.21, so their edges may be other states than the real ones, or have other shapes.", "The remaining notes are on the crystal's structure and ground state.", "The crystal's relaxation moved far from the starting structure.", "In our tests on compounds of Rh, Ir, Pd, Pt or Au with oxygen or a halogen, so narrow a gap in r²SCAN was typically 45 to 65% narrower than HSE06's, which may itself be too wide."]}, "run_times": {"this_property": ["r²SCAN single point with band energies, 2 runs (8 atoms, 128 k-points): 8 s (bands at 1 k-point) and 10 s (bands at 42 k-points) on 4 vCPUs (Intel Xeon).", "r²SCAN single point with band energies, 5 runs (8 atoms, 128 k-points): from 6 s (bands at 181 k-points) to 11 s (bands at 320 k-points) on 16 vCPUs (Intel Xeon), summing to 44 s.", "BoltzTraP2, band interpolation and Boltzmann transport (8 atoms, 2 bands, 685 irreducible k-points): 17 s on 4 vCPUs (AMD EPYC).", "Together these used 14 vCPU-minutes."]}}